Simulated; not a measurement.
{"series": "Adsorption of chlorinating gases on fluorinated bixbyite Y₂O₃(111), with 3.1 bridging F per nm²", "what_changes": "the gas", "about": "These values are gathered from the members' own records, and the series may have further members that aren't given here. A pair of members is compared in the methods that have both. The methods disagree on it if two put it in opposite orders, each by more than any stated margin, and it's otherwise too close to tell if one is within that margin. Signs are counted likewise. A percentage is null where the mean size is within the margin. Agreement between methods doesn't show that they're right.", "quantities": [{"quantity": "adsorption energy, in eV", "methods_and_checks": ["Plane-wave PAW DFT, with one adsorbate in a periodic slab's cell. A learned potential proposed the poses, r²SCAN+rVV10 relaxed the best, and the other functionals took its lowest structure, which they relaxed again on metals and left as it was elsewhere, so another form may be lower in them. Each value is for the lowest structure found in which the adsorbate stays whole, counted from the clean slab and the free adsorbate, and is negative for binding. A member that reacted in every start, or in effect in its lowest structure, is missing. Reactions weren't searched for and no barrier was calculated, so a member with no remark on a lower product may be only metastable too. Members can also differ in their cell, as each one's coverage shows, and unlike surfaces in their slab's thickness and in how fully they're ended."], "members": [{"member": "HCl", "note": "0.5 per nm²; Cl partly bonded to the surface's Y at 3.35 Å; the search also met a lower product of a reaction, at -2.74 eV in r²SCAN+rVV10; its class is unchecked against measurements", "r²SCAN+rVV10": -0.38, "rev-vdW-DF2": -0.31, "RPBE-D3": -0.22, "HSE06-D3": -0.39, "ωB97M-V": -0.37}, {"member": "Cl2", "note": "0.5 per nm²; Cl bonded to the surface's Y at 2.73 Å, with 1 Cl–Cl bond much stretched; the search also met a lower product of a reaction, at -2.19 eV in r²SCAN+rVV10; its class is unchecked against measurements; its own record has a doubt", "r²SCAN+rVV10": -0.99, "rev-vdW-DF2": -0.84, "RPBE-D3": -0.5, "HSE06-D3": -0.71, "ωB97M-V": -0.38}, {"member": "BCl3", "note": "0.5 per nm²; Cl bonded to the surface's Y at 2.76 Å; its class is unchecked against measurements", "r²SCAN+rVV10": -3.06, "rev-vdW-DF2": -2.69, "RPBE-D3": -2.37, "HSE06-D3": -3.24, "ωB97M-V": -3.14}], "agreement": {"margin": 0.05, "all methods": {"on_each_member's_sign": {"agree": 3, "disagree": 0}, "on_each_pair's_order": {"agree": 2, "disagree": 0, "too_close_to_tell": 1}}, "rev-vdW-DF2 against r²SCAN+rVV10": {"on_each_member's_sign": {"agree": 3, "disagree": 0}, "on_each_pair's_order": {"agree": 3, "disagree": 0}, "mean_difference": 0.197, "mean_absolute_difference_as_percent_of_the_mean_size": 13.3, "mean_absolute_difference_in_changes_between_members_as_percent_of_their_mean_size": 11.2}, "RPBE-D3 against r²SCAN+rVV10": {"on_each_member's_sign": {"agree": 3, "disagree": 0}, "on_each_pair's_order": {"agree": 3, "disagree": 0}, "mean_difference": 0.447, "mean_absolute_difference_as_percent_of_the_mean_size": 30.2, "mean_absolute_difference_in_changes_between_members_as_percent_of_their_mean_size": 19.8}, "HSE06-D3 against r²SCAN+rVV10": {"on_each_member's_sign": {"agree": 3, "disagree": 0}, "on_each_pair's_order": {"agree": 3, "disagree": 0}, "mean_difference": 0.03, "mean_absolute_difference_as_percent_of_the_mean_size": 10.6, "mean_absolute_difference_in_changes_between_members_as_percent_of_their_mean_size": 17.2}, "ωB97M-V against r²SCAN+rVV10": {"on_each_member's_sign": {"agree": 3, "disagree": 0}, "on_each_pair's_order": {"agree": 2, "disagree": 0, "too_close_to_tell": 1}, "mean_difference": 0.18, "mean_absolute_difference_as_percent_of_the_mean_size": 15.8, "mean_absolute_difference_in_changes_between_members_as_percent_of_their_mean_size": 25.7}}}]}